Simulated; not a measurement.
{"formula": "BiRhO3", "space_group": "Cmcm", "property": "orbital make-up of the electronic states", "method": {"name": "r²SCAN, with Löwdin's projections of the states", "program": "our DFT code", "known_error": "In our tests on 61 crystals, our DFT code and VASP agreed within 0.05 eV on a centre and 1 point on a share nine times in ten, but another choice of orbitals often changes a share by 10 to 60% of itself, and typically moves a centre by 0.1 eV, or by 0.3 for an early metal's d and 0.7 for a metal's p."}, "notes": ["Our DFT code projects the states on free atoms' orbitals, made orthogonal by Löwdin's method, and our own script averages over energy, so counts and shares are approximate.", "A shell's centre is the mean energy of the middle 80% of its filled states, over all its element's atoms, and its marks are the means around their 10% and 90% points. Its count includes its share of the bonds, so a formally empty shell has one too.", "What a shell has below the lowest energy that is counted, as in the 2s bands of N, O and F, is left out, so its count can be short.", "Energies are from the valence-band top, and states are counted down to −12 eV, or −17 for Bi 6s. A shell may have gaps between its marks, so its centre is a mean and needn't be a level. Weight in a distant band can pull a mark far out, and the centre too.", "The shares of the highest filled and the lowest empty state are means over any states that are degenerate with them. Those within 0.3 eV can differ, since a flatter band nearby can outweigh that state.", "The rest of the states lies in shells that aren't named, such as most elements' outer s, or in no orbital, as between the atoms. Most metals' empty p shells aren't projected on, so their neighbours' counts and shares take in part of that weight.", "These states are calculated without spin–orbit coupling, which would split Bi 6p."], "caution": "The crystal's structure or ground state is in some doubt; see the notes after the results.", "structure": {"cell": {"a": 3.274, "b": 9.931, "c": 7.494}, "sites": [["Bi", "4c", 0, 0.2615, 0.25], ["Rh", "4a", 0, 0, 0], ["O", "4c", 0, 0.9196, 0.25], ["O", "8f", 0, 0.3715, 0.5292]], "relaxed_in": "r²SCAN", "starting_structure": "a guess, made by putting other elements into another crystal's structure, and relaxing or resizing it with learned potentials"}, "values": {"filled_shells": {"Bi 6s": {"electrons_per_atom": 1.8, "centre_eV": -9.46, "lower_mark_eV": -11.3, "upper_mark_eV": -2.5}, "Bi 6p": {"electrons_per_atom": 1.3, "centre_eV": -5.06, "lower_mark_eV": -7.1, "upper_mark_eV": -1.0}, "Rh 4d": {"electrons_per_atom": 7.3, "centre_eV": -2.63, "lower_mark_eV": -6.4, "upper_mark_eV": -0.7}, "O 2p": {"electrons_per_atom": 4.9, "centre_eV": -4.41, "lower_mark_eV": -7.0, "upper_mark_eV": -1.8}}, "shares_within_0.3_eV_of_the_valence_band_top_percent": {"Rh 4d": 53, "O 2p": 33, "Bi 6p": 8, "Bi 6s": 4, "the rest": 2}, "shares_within_0.3_eV_of_the_conduction_band_bottom_percent": {"Rh 4d": 55, "O 2p": 16, "Bi 6p": 15, "Bi 6s": 1, "the rest": 13}, "shares_of_the_highest_filled_state_percent": {"Rh 4d": 52, "O 2p": 34, "Bi 6p": 9, "Bi 6s": 4, "the rest": 2}, "shares_of_the_lowest_empty_state_percent": {"Rh 4d": 61, "Bi 6p": 15, "O 2p": 10, "Bi 6s": 1, "the rest": 13}}, "ground_state": {"method": "r²SCAN", "program": "our DFT code", "energy_above_hull_meV_per_atom": 1, "magnetic_order": "none"}, "notes_on_the_results": {"notes": ["The remaining notes are on the crystal's structure and ground state.", "In our tests on compounds of Rh, Ir, Pd, Pt or Au with oxygen or a halogen, so narrow a gap in r²SCAN was typically 45 to 65% narrower than HSE06's, which may itself be too wide."]}, "run_times": {"this_property": ["Our DFT code, r²SCAN single point with density of states (10 atoms, 400 k-points, 2,592-point k-mesh for the density of states): 22 s on 16 vCPUs (AMD EPYC)."]}}